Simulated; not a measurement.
{"material": "C2/c Cu₆Sn₅(001) on F-43m AlSb(110)", "family": "metals on semiconductors and insulators", "design": {"substrate": "AlSb", "film": "Cu6Sn5", "fit": 1}, "method": "One abrupt interface between two stoichiometric slabs in vacuum, at 0 K, with the film strained to the substrate. Indices are on the axes of each space group's standard setting. Each crystal was relaxed beforehand in r²SCAN+rVV10 in VASP. The learned potential PET-MAD ranked its faces and endings, and with D3 chose the arrangement, and but for magnetic metals and some other magnets set the film's thinning and inner displacements and each slab's far face, which DFT holds as they are. r²SCAN+rVV10 in our DFT code (PAW, 480 eV, dipole correction) relaxed up to 6 Å on each side of the interface, and the same atoms of each slab alone, for up to three pairs of endings. The values are those of the pair with the highest work of separation less the cost of its two cuts, which is the potential's less what the bare slabs gain in DFT. Band edges are those of the unstrained bulk crystals in HSE06, plus any spin–orbit shift from r²SCAN in VASP, lined up by the atoms' potentials in each slab's middle, and followed to the interface along any field there.", "check_against_measurements": {"summary": "The barriers were compared with published measurements on 249 pairs, whatever face was measured and with a pair's two barriers related by its measured gap, and were 0.45 eV off for electrons and 0.53 for holes (root mean square), with the largest misses on wide gaps. Their differences between two substrates under one metal beat predicting none, though for electrons only narrowly without the gaps of over 5 eV, but those between two metals on one substrate didn't: they were 0.44 eV off against 0.38, though 70% of those measured at 0.2 eV or more had the right sign. The works were compared with those of 62 pairs, mostly from liquid drops on ceramics or glass and then raised by 28% (the median by which the solid metals' calculated surface energies exceed their liquids' measured surface tensions), and were 0.76 J/m² too high on average, most of all on nitrides, SiC and diamond, and their differences were worse than predicting none (1.04 against 0.54 J/m²). The dipole is unchecked. Where two metals' barriers were calculated to differ by 0.65 eV or more, the measured difference was typically a third of that, so a ranking of metals is the calculation's, and may not hold in real contacts. The 25 electron barriers that were calculated at 0.6 eV or less, with 1.5 eV or more for holes, were 0.5 eV too low on average. About a fifth of the library was added after this comparison: most of its magnets, ordered alloys and semimetals, every crystal of over 24 atoms, and those with Pr, Nd or a noble gas. Eleven electron barriers with those metals, seven of them Cr's, were then 0.77 eV off, or 0.43 without Cr on BN, which was 2.2 eV too low. Three more were stopped unfinished.", "properties": {"electron barrier": {"bar": "missed, with an error in a change of substrate of 0.63 eV, against a bar of 0.40 and 1.31 for predicting no change", "least_change_taken_as_resolved": "0.65 eV"}, "hole barrier": {"bar": "missed, with an error in a change of substrate of 0.80 eV, against a bar of 0.40 and 1.71 for predicting no change", "least_change_taken_as_resolved": "0.8 eV"}}, "failed": {"a barrier's change between two metals on one substrate": "an error of 0.44 eV, against a bar of 0.40 and 0.38 for predicting no change", "work of separation": "an error in a change of 1.04 J/m², against a bar of 0.45 and 0.54 for predicting no change"}}, "known_limit": "Against measurements of liquid metals on crystals with a gap, this method's works of separation did worse than predicting no change. They are those of ideal, clean faces, and can be many times the measured ones, above all on diamond, SiC and nitrides. Our DFT code often warns that a k-mesh, which is shifted off Γ, lacks the crystal's symmetry. For 107 bulk crystals with that warning, the HSE06 gaps were within 0.1 eV of VASP's. Its effect on the slabs is untested.", "warnings": ["Nothing tests how far the two crystals would react in time, or whether this interface could be grown. Other faces, endings or oxygen contents can give very different values."], "substrate": {"formula": "AlSb", "space_group": "F-43m", "lattice_lengths_A": [6.165, 6.165, 6.165], "face": "(110)", "cells_in_the_ending": 1, "outer_planes_before_relaxing": "AlSb, AlSb at 2.2 Å", "on_the_relaxed_bare_face": "each element's outermost atom lies at a depth of 0.0 Å for Sb and 0.8 Å for Al", "hse06_gap_eV": 1.55, "r2scan_rvv10_gap_without_spin_orbit_coupling_eV": 1.45, "spin_orbit_coupling_included": true, "bare_ionisation_energy_eV": 5.07, "bare_electron_affinity_eV": 3.51}, "film": {"formula": "Cu6Sn5", "space_group": "C2/c", "lattice_lengths_A": [10.944, 7.237, 9.824], "face": "(001)", "cells_in_the_ending": 1, "outer_planes_before_relaxing": "Cu, Sn at 0.3 Å, Cu at 0.9 Å, CuSn at 1.4 Å", "on_the_relaxed_bare_face": "each element's outermost atom lies at a depth of 0.0 Å for Sn and 0.1 Å for Cu", "note": "The lattice lengths are the unstrained crystal's, and the bare levels the strained film's.", "bare_work_function_eV": 4.49}, "fit": "2 cells of Cu₆Sn₅(001) on 3 of AlSb(110), with [010] along [1-1-2], in 80.6 Å² and 132 atoms; the film is strained by +4.3% and −2.4% in the plane and −0.9% along its normal", "values": {"electron_barrier_eV": 1.1, "hole_barrier_eV": 0.46, "work_of_separation_J_per_m2": 1.22, "shortest_distance_across_A": 2.5, "interface_dipole_eV": -0.12}, "standard_errors": {}, "definitions": {"electron_barrier_eV": "The substrate's conduction edge less the Fermi level.", "hole_barrier_eV": "The Fermi level less the substrate's valence edge.", "work_of_separation_J_per_m2": "The energy to part the interface into two relaxed slabs, with the film still strained.", "shortest_distance_across_A": "The shortest distance between an atom of the substrate and one of the film.", "interface_dipole_eV": "How far joining raises the film's levels against the substrate's, from where a common vacuum level puts them."}, "search": ["the learned potential PET-MAD, with D3's dispersion, relaxed 96 placings of 3 pairs of endings, and has a work of separation of 1.33 J/m² for this one", "AlSb ends, before relaxing and in one cell of its face, in AlSb, AlSb at 2.2 Å", "Cu₆Sn₅ ends, before relaxing and in one cell of its face, in Cu, Sn at 0.3 Å, Cu at 0.9 Å, CuSn at 1.4 Å"], "other_endings": ["in the same DFT with Cu₆Sn₅ ending in Cu, CuSn at 0.9 Å, Sn at 1.3 Å, Cu at 2.1 Å, which ranks 0.10 J/m² behind: electron barrier 1.16 eV, hole barrier 0.39 eV, dipole −0.25 eV and work of separation 1.15 J/m², with a bare work function of 4.42 eV for Cu₆Sn₅ and Cu–Sb nearest across (its joined cell's furthest atom, of Cu, moved 0.45 Å)", "in the same DFT with Cu₆Sn₅ ending in CuSn, Sn at 0.6 Å, Cu at 1.3 Å, Sn at 1.7 Å, which ranks 0.16 J/m² behind: electron barrier 0.99 eV, hole barrier 0.56 eV, dipole +0.03 eV and work of separation 1.05 J/m², with a bare work function of 4.54 eV for Cu₆Sn₅ and Cu–Al nearest across (its joined cell's furthest atom, of Al, moved 0.58 Å)"], "bonding": "shortest distance across 2.50 Å (Cu–Sb, the film's atom first); contacts within 1.17 times their covalent radii and 0.7 Å of both atoms' shortest: Cu–Sb 7.4 per nm² at 2.50–3.01 Å, Cu–Al 2.5 per nm² at 2.67–2.88 Å, Sn–Al 3.7 per nm² at 2.70–2.82 Å", "structure": {"cell_A": [[4.359, 6.165, 0.0], [-8.719, 6.165, 0.0], [0.0, 0.0, 50.4]], "symbols": "Al Sb Al Sb Al Sb Al Sb Al Sb Al Sb Al Sb Al Sb Al Sb Al Sb Al Sb Al Sb Al Sb Al Sb Al Sb Al Sb Al Sb Al Sb Al Sb Al Sb Al Sb Al Sb Al Sb Al Sb Al Sb Al Sb Al Sb Al Sb Al Sb Al Sb Al Sb Al Sb Al Sb Sn Cu Sn Cu Sn Cu Cu Sn Cu Sn Cu Sn Cu Sn Cu Sn Cu Cu Sn Cu Sn Cu Sn Cu Sn Cu Sn Cu Cu Sn Cu Sn Cu Sn Cu Sn Cu Sn Cu Cu Sn Cu Sn Cu Sn Cu Sn Cu Sn Cu Cu Sn Cu Sn Cu Sn Cu Sn Cu Sn Cu Cu Sn Cu Sn Cu", "substrate_atoms": 66, "positions_from_the_learned_potential_A": [[-4.37, 6.65, 7.58], [-2.18, 7.9, 6.77], [-2.18, 9.22, 9.1], [-4.36, 10.77, 9.24], [-4.36, 6.19, 11.4], [-2.18, 7.74, 11.35], [-2.18, 9.25, 13.56], [-4.36, 10.79, 13.56], [-4.36, 6.17, 15.74], [-2.18, 7.71, 15.74], [-2.18, 9.25, 17.92], [-4.36, 10.79, 17.92], [-4.36, 6.17, 20.1], [-2.18, 7.71, 20.1], [-2.18, 9.25, 22.27], [-4.36, 10.79, 22.27], [-4.42, 6.18, 24.4], [-2.22, 7.66, 24.41], [-2.24, 9.15, 26.59], [-4.3, 10.86, 26.77], [-4.5, 5.9, 28.64], [-2.27, 7.37, 28.6], [-0.01, 0.49, 7.58], [-6.54, 7.9, 6.77], [-6.54, 9.22, 9.1], [0.0, 4.61, 9.24], [-0.0, 0.02, 11.4], [-6.54, 7.74, 11.35], [-6.54, 9.25, 13.56], [0.0, 4.62, 13.56], [0.0, 0.0, 15.74], [-6.54, 7.71, 15.74], [-6.54, 9.25, 17.92], [0.0, 4.62, 17.92], [-8.72, 6.17, 20.1], [-6.54, 7.71, 20.1], [2.18, 3.08, 22.27], [0.0, 4.62, 22.27], [-8.68, 6.14, 24.5], [-6.55, 7.76, 24.5], [2.22, 3.19, 26.67], [0.01, 4.66, 26.66], [-0.01, 0.24, 28.92], [-6.35, 7.81, 28.87], [-0.01, 6.65, 7.58], [-2.18, 1.73, 6.77], [-2.18, 3.06, 9.1], [-4.36, 4.61, 9.24], [-0.0, 6.19, 11.4], [-2.18, 1.57, 11.35], [-2.18, 3.08, 13.56], [-4.36, 4.62, 13.56], [0.0, 6.17, 15.74], [-2.18, 1.54, 15.74], [-2.18, 3.08, 17.92], [-4.36, 4.62, 17.92], [0.0, 6.17, 20.1], [-2.18, 1.54, 20.1], [-2.18, 3.08, 22.27], [-4.36, 4.62, 22.27], [0.0, 6.17, 24.46], [2.21, 7.67, 24.42], [-2.17, 3.12, 26.52], [-4.43, 4.49, 26.44], [0.11, 6.12, 28.94], [-2.28, 1.68, 28.72], [-5.28, 3.91, 43.63], [-1.0, 2.62, 43.17], [-5.62, 7.4, 43.29], [-2.94, 3.93, 42.37], [-0.04, 0.39, 42.27], [-4.69, 5.44, 41.47], [-2.08, 1.83, 41.03], [-2.72, 10.28, 41.04], [-6.57, 6.76, 40.64], [-6.33, 9.38, 40.07], [0.12, 1.75, 39.75], [-4.32, 6.47, 38.95], [-1.72, 3.04, 38.71], [-7.78, 5.77, 38.43], [-3.56, 4.31, 37.66], [0.69, 2.83, 37.34], [-5.55, 5.52, 36.75], [-3.5, 10.41, 36.3], [-5.05, 8.19, 36.3], [-7.42, 6.84, 35.86], [3.23, 5.68, 35.26], [-0.48, 2.15, 34.96], [-6.49, 4.82, 34.19], [-2.32, 3.47, 33.97], [-6.87, 8.33, 33.64], [-4.16, 4.8, 32.94], [-1.35, 1.26, 32.62], [-5.99, 6.3, 32.1], [-5.55, 8.83, 31.31], [-3.98, 11.15, 31.34], [0.9, 1.48, 31.12], [-5.3, 4.19, 30.58], [-1.07, 2.87, 30.56], [1.25, 3.91, 43.63], [-3.18, 8.79, 43.17], [0.92, 7.4, 43.29], [-5.12, 10.1, 42.37], [-2.22, 6.56, 42.27], [1.85, 5.44, 41.47], [-4.26, 7.99, 41.03], [-0.54, 4.11, 41.04], [-0.03, 6.76, 40.64], [-4.15, 3.22, 40.07], [-2.06, 7.91, 39.75], [2.22, 6.47, 38.95], [-3.9, 9.21, 38.71], [-1.24, 5.77, 38.43], [2.98, 4.31, 37.66], [-1.49, 9.0, 37.34], [0.99, 5.52, 36.75], [-1.32, 4.24, 36.3], [1.48, 8.19, 36.3], [-0.88, 6.84, 35.86], [-3.31, 5.71, 35.28], [-2.69, 8.32, 34.92], [0.12, 4.79, 34.2], [-4.5, 9.67, 33.89], [-0.37, 8.35, 33.64], [2.43, 4.79, 32.81], [-3.58, 7.43, 32.53], [0.59, 6.36, 32.12], [-3.35, 2.66, 31.41], [-1.79, 5.03, 31.73], [-1.21, 7.6, 31.04], [1.11, 4.2, 30.59], [-3.18, 8.94, 30.39]], "relaxed_positions_A": [[-4.37, 6.65, 7.58], [-2.18, 7.9, 6.77], [-2.18, 9.22, 9.1], [-4.36, 10.77, 9.24], [-4.36, 6.19, 11.4], [-2.18, 7.74, 11.35], [-2.18, 9.25, 13.56], [-4.36, 10.79, 13.56], [-4.36, 6.17, 15.74], [-2.18, 7.71, 15.74], [-2.18, 9.25, 17.92], [-4.36, 10.79, 17.92], [-4.36, 6.17, 20.1], [-2.18, 7.71, 20.1], [-2.18, 9.25, 22.27], [-4.36, 10.79, 22.27], [-4.42, 6.18, 24.4], [-2.22, 7.67, 24.42], [-2.25, 9.17, 26.61], [-4.31, 10.88, 26.76], [-4.51, 5.89, 28.68], [-2.28, 7.35, 28.62], [-0.01, 0.49, 7.58], [-6.54, 7.9, 6.77], [-6.54, 9.22, 9.1], [0.0, 4.61, 9.24], [-0.0, 0.02, 11.4], [-6.54, 7.74, 11.35], [-6.54, 9.25, 13.56], [0.0, 4.62, 13.56], [0.0, 0.0, 15.74], [-6.54, 7.71, 15.74], [-6.54, 9.25, 17.92], [0.0, 4.62, 17.92], [-8.72, 6.17, 20.1], [-6.54, 7.71, 20.1], [2.18, 3.08, 22.27], [0.0, 4.62, 22.27], [-8.68, 6.15, 24.49], [-6.54, 7.76, 24.49], [2.21, 3.19, 26.66], [0.01, 4.68, 26.65], [-0.01, 0.25, 28.93], [-6.36, 7.83, 28.86], [-0.01, 6.65, 7.58], [-2.18, 1.73, 6.77], [-2.18, 3.06, 9.1], [-4.36, 4.61, 9.24], [-0.0, 6.19, 11.4], [-2.18, 1.57, 11.35], [-2.18, 3.08, 13.56], [-4.36, 4.62, 13.56], [0.0, 6.17, 15.74], [-2.18, 1.54, 15.74], [-2.18, 3.08, 17.92], [-4.36, 4.62, 17.92], [0.0, 6.17, 20.1], [-2.18, 1.54, 20.1], [-2.18, 3.08, 22.27], [-4.36, 4.62, 22.27], [-0.0, 6.18, 24.45], [2.2, 7.68, 24.43], [-2.16, 3.14, 26.53], [-4.43, 4.51, 26.46], [0.09, 6.12, 28.95], [-2.29, 1.68, 28.73], [-5.28, 3.89, 43.64], [-0.99, 2.61, 43.19], [-5.62, 7.39, 43.3], [-2.94, 3.92, 42.38], [-0.04, 0.38, 42.28], [-4.69, 5.43, 41.49], [-2.08, 1.81, 41.05], [-2.72, 10.26, 41.05], [-6.57, 6.75, 40.65], [-6.33, 9.37, 40.08], [0.13, 1.73, 39.76], [-4.32, 6.46, 38.96], [-1.72, 3.03, 38.72], [-7.77, 5.76, 38.44], [-3.56, 4.29, 37.67], [0.69, 2.82, 37.35], [-5.55, 5.5, 36.77], [-3.49, 10.39, 36.31], [-5.05, 8.18, 36.31], [-7.42, 6.82, 35.87], [3.22, 5.67, 35.27], [-0.46, 2.14, 34.96], [-6.47, 4.78, 34.21], [-2.32, 3.45, 33.96], [-6.85, 8.36, 33.65], [-4.14, 4.81, 32.96], [-1.34, 1.23, 32.61], [-5.99, 6.31, 32.14], [-5.53, 8.83, 31.29], [-3.96, 11.15, 31.33], [0.9, 1.46, 31.13], [-5.31, 4.18, 30.61], [-1.06, 2.85, 30.57], [1.26, 3.89, 43.64], [-3.17, 8.77, 43.19], [0.92, 7.39, 43.3], [-5.12, 10.08, 42.38], [-2.22, 6.54, 42.28], [1.85, 5.43, 41.49], [-4.26, 7.98, 41.05], [-0.54, 4.1, 41.05], [-0.03, 6.75, 40.65], [-4.15, 3.2, 40.08], [-2.05, 7.9, 39.76], [2.22, 6.46, 38.96], [-3.9, 9.19, 38.72], [-1.23, 5.76, 38.44], [2.98, 4.29, 37.67], [-1.49, 8.98, 37.35], [0.99, 5.5, 36.77], [-1.31, 4.23, 36.31], [1.49, 8.18, 36.31], [-0.88, 6.82, 35.87], [-3.3, 5.69, 35.3], [-2.68, 8.3, 34.92], [0.13, 4.77, 34.21], [-4.49, 9.67, 33.93], [-0.35, 8.36, 33.65], [2.46, 4.78, 32.81], [-3.58, 7.43, 32.52], [0.59, 6.35, 32.14], [-3.35, 2.62, 31.39], [-1.81, 5.01, 31.7], [-1.21, 7.58, 31.06], [1.11, 4.18, 30.6], [-3.16, 8.94, 30.41]], "largest_force_eV_per_A": 0.025}, "run_times": ["structure search with the learned potential PET-MAD and D3 (132 atoms): 466 s on 16 vCPUs (AMD EPYC).", "r²SCAN+rVV10 potentials and edges of a bulk crystal in our DFT code (2 atoms): 8 s on 16 vCPUs (AMD EPYC).", "HSE06 band edges of a bulk crystal in our DFT code (2 atoms): 15 s on 16 vCPUs (AMD EPYC).", "r²SCAN+rVV10 relaxation of a slab in our DFT code, 7 runs (66 to 132 atoms): 34 to 362 s each on 16 vCPUs (AMD EPYC).", "r²SCAN+rVV10 single point of a slab in our DFT code, 7 runs (66 to 132 atoms): 89 to 577 s each on 16 vCPUs (AMD EPYC, Intel Xeon)."]}